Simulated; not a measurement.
{"formula": "LiIr3O8", "space_group": "P2_1/c", "property": "magnetic ground state among collinear orders", "method": {"name": "r²SCAN", "program": "dft", "known_error": "On oxides and halides that come out as metals without a U in our tests, it told rightly whether a magnet has a net moment or is an antiferromagnet in 25 of 44, and gave moments to 32 of 38 that have no magnetic order. Its competing phases and elements may have used any of our builds. Put on one zero, their energies agreed within 0.13 meV per atom in nine of ten, but about one magnetic run in fifty ended in another state."}, "notes": ["The values leave out spin–orbit coupling."], "values": {"magnetic_order": "none", "kind_of_order_is_decided_in_this_method": true, "net_moment_μB_per_formula_unit": 0.0}, "structure": {"cell": {"a": 5.451, "b": 4.483, "c": 10.286, "beta": 98.16}, "sites": [["Li", "2a", 0, 0, 0], ["Ir", "2d", 0.5, 0, 0.5], ["Ir", "4e", 0.2408, 0.0119, 0.7515], ["O", "4e", 0.0174, 0.196, 0.1758], ["O", "4e", 0.2346, 0.684, 0.0826], ["O", "4e", 0.2775, 0.2071, 0.9228], ["O", "4e", 0.4839, 0.7067, 0.8276]], "relaxed_in": "r²SCAN", "starting_structure": "a guess, made by putting other elements into another crystal's structure, and relaxing or resizing it with learned potentials"}, "ground_state": {"method": "r²SCAN", "program": "dft", "energy_above_hull_meV_per_atom": 0}, "notes_on_the_results": {"notes": ["No lower state came from starting with parallel or opposed spins."]}}